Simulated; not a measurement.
{"what": "One H atom of 25 eV hits Si(100)-(2×1), with one Cl on each dimer atom, along the normal, as an ion from a plasma would", "aimed_at": "point 1 of an evenly scattered sequence", "series": "Other records change one of the energy, the projectile, the angle, the aim and the surface.", "method": "Born–Oppenheimer dynamics on r²SCAN forces from plane-wave PAW DFT in VASP, at a cutoff of 400 eV, with the PAW files Si_GW, H_GW and Cl_h, the Γ point, Gaussian smearing of 0.08 eV and no dipole correction. Our script moved the atoms by velocity Verlet, with a varying time step. The slab was relaxed in r²SCAN, to forces of 0.03 eV/Å, and starts at rest, with no thermal or zero-point motion. The H arrives as a neutral atom with 25 eV far from the surface, and stands for an ion that has been neutralised on its way in. It starts spin-polarised, and the total spin is free to change. The atoms at the slab's back are on weak springs, with friction and a mass of at least 16 daltons, so that they take up the shock as a deep solid would. Atoms over 6.1 Å to the side of the first contact have a weaker friction, which takes up what would have spread sideways, unless the projectile has touched them or they're off their sites. Spin-polarised states are tried as atoms come loose. They're also tried every 70 steps while a bond is broken. If a trial's state is lower, and the atom or group that gains the moment is loose, that gets the difference back as motion, having been pulled back by too high a state. Otherwise the difference is lost. Whatever comes clear of the slab is taken out of the cell, and its energy is corrected for the rest of its way by calculating it and the slab apart. The run ends 60 fs after the last atom had 1 eV or was on its way out, or at a limit of time or steps. It goes on for up to 510 fs after the hardest collision while a halogen, or a projectile heavier than He, is driven in and most of the energy is potential, since it may then rebound. If a bond has changed, an atom other than H is over 2 Å from its place, or the slab has gained or lost an atom, it's then relaxed with its back held, which is a sudden quench.", "surface": "The slab was cut from the bulk crystal, with 7 atomic layers and an H-capped back. The lowest 2 layers and their H are held. For this impact it was repeated sideways, to 2 times the area and thickened by 2.7 Å of its crystal. The cell is Si₁₄₄Cl₁₆H₃₂, over 236 Å², and 13.6 Å thick. Here only 64 atoms count as its back, and the rest are free.", "known_errors": "This is one trajectory, and no yield or mean. The first collision changes smoothly with the aim and the energy, but what leaves and what damage stays can change wholly with a shift of a few tenths of an Å, as a real surface's vibrations would bring. The surface is undamaged, where one under a plasma is soon disordered. The electrons stay in their ground state, so an ion's neutralisation energy and any heating of the electrons are left out. Along the part of its path that lies no more than 1 Å outside the slab, Lindhard and Scharff's formula puts the projectile's loss to them at 2.5 eV (10% of its energy), which is only a rough guide for so slow an atom. The usual cells' sizes and frictions were tested with the learned potential NEP89 and a ZBL repulsion, on 780 impacts of Ar at 25 to 75 eV on 13 surfaces, against cells of about 800 to 1,500 atoms, which for the amorphous ones were wider but no deeper. The projectile's fate was the same in 97%, and the energy that it kept differed by a mean 0.4% of the impact's. Where either cell lost an atom off its top, both lost as many in about 70%. The counts of broken bonds differed by 28% of their mean. This sort of impact hasn't been checked against measurements.", "depths": "Depths count down from the host's top, which is the highest atom of its own elements in the slab at rest, outside any loose molecule, and are negative above that. Bonds are judged by distance.", "first_atoms_near_the_line_of_flight_in_r²SCAN": [{"atom": "Si", "depth_Å": 1.21, "off_the_line_by_Å": 1.91, "bonded_to": "4 Si", "its_shortest_bond_Å": 2.35}, {"atom": "Si", "depth_Å": 2.45, "off_the_line_by_Å": 0.14, "bonded_to": "4 Si", "its_shortest_bond_Å": 2.37}, {"atom": "Si", "depth_Å": 3.84, "off_the_line_by_Å": 1.84, "bonded_to": "4 Si", "its_shortest_bond_Å": 2.37}, {"atom": "Si", "depth_Å": 6.65, "off_the_line_by_Å": 1.81, "bonded_to": "4 Si", "its_shortest_bond_Å": 2.34}], "the_hardest_collision": {"about": "The step with the greatest force on the projectile, before anything had left. Its potential energy counts from the slab at rest and the projectile far away, and is a single point in each method on r²SCAN's structures. ", "fs": 8.2, "depth_Å": 1.8, "nearest_atom": "Si", "distance_Å": 0.69, "r²SCAN_force_eV_per_Å": 103.3, "the_projectile's_kinetic_energy_eV": 1.11, "potential_energy_eV": {"r²SCAN": 23.08, "r²SCAN+rVV10": 23.06, "PBEsol": 22.91, "RPBE": 23.28}, "the_methods'_spread": "0.37 eV, which is 1% of the impact's energy"}, "starting_structure": {"about": "36 atoms at and beneath the first contact, relaxed in r²SCAN. All places are in Cartesian Å, with x and y from the aim, and z from the host's top. The line of flight crosses x = y = 0 at z = 3.93.", "cell": [[10.872, 10.872, 0.0], [-10.872, 10.872, 0.0], [0.0, 0.0, 27.6]], "r²SCAN_gap_on_these_k-points_eV": 1.22, "atoms": ["Cl -0.15 2.74 1.94", "Cl -2.87 0.03 1.94", "Cl 2.59 0.01 1.93", "Cl -0.13 -2.71 1.93", "Si -0.64 3.23 0.00", "Si -3.36 0.52 0.00", "Si 4.79 -2.20 0.00", "Si 2.08 -4.92 0.00", "Si 3.08 -0.49 0.00", "Si 0.37 -3.21 0.00", "Si -2.35 4.94 0.00", "Si -5.07 2.23 0.00", "Si -1.56 1.44 -1.21", "Si 1.16 4.16 -1.21", "Si -4.28 -1.28 -1.21", "Si 3.87 -4.00 -1.21", "Si 1.29 -1.41 -1.21", "Si 4.01 1.30 -1.21", "Si -1.43 -4.13 -1.21", "Si -4.15 4.02 -1.21", "Si -0.14 0.01 -2.45", "Si 2.58 2.73 -2.45", "Si -2.86 -2.70 -2.45", "Si 2.58 -2.71 -2.69", "Si -2.85 2.73 -2.69", "Si 5.30 0.01 -2.69", "Si 1.22 1.37 -3.84", "Si -1.49 -1.35 -3.84", "Si 3.94 -1.35 -4.02", "Si 1.23 -4.07 -4.02", "Si -1.49 4.08 -4.02", "Si -4.21 1.37 -4.02", "Si 2.56 0.04 -5.29", "Si -0.16 -2.68 -5.29", "Si -0.10 2.70 -5.29", "Si -2.82 -0.02 -5.29"]}, "run_times": ["r²SCAN relaxation in VASP (192 atoms): 1,309 s on 32 vCPUs (AMD EPYC).", "single points of a free atom or molecule in VASP, in several spin states (r²SCAN) (1 atoms): 30 s on 16 vCPUs (AMD EPYC).", "a leg of a r²SCAN trajectory in VASP, 5 runs (193 atoms): 768 to 7,410 s each on 32 vCPUs (AMD EPYC, Intel Xeon).", "single points in VASP (r²SCAN, r²SCAN+rVV10, PBEsol, RPBE), 2 runs (192 to 193 atoms): 635 to 1,613 s each on 32 vCPUs (AMD EPYC, Intel Xeon).", "single points of a free atom or molecule in VASP, in several spin states (r²SCAN, r²SCAN+rVV10, PBEsol, RPBE) (1 atoms): 65 s on 16 vCPUs (AMD EPYC).", "r²SCAN single point in VASP, with Bader's charges by critic2 (192 atoms): 836 s on 32 vCPUs (Intel Xeon)."]}